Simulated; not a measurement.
{"series": "Adsorption of the hydrogen halides on hydroxylated wurtzite ZnO(10-10), with 3.0 terminal OH, 3.0 bridging OH and 3.0 H₂O per nm², beyond DFT", "what_changes": "the halogen", "about": "These values are gathered from the members' own records, and the series may have further members that aren't given here. A pair of members is compared in the methods that have both. The methods disagree on it if two put it in opposite orders, each by more than any stated margin, and it's otherwise too close to tell if one is within that margin. Signs are counted likewise. A percentage is null where the mean size is within the margin. Agreement between methods doesn't show that they're right.", "quantities": [{"quantity": "adsorption energy, in eV", "methods_and_checks": ["Plane-wave PAW DFT, with one adsorbate in a periodic slab's cell. A learned potential proposed the poses, r²SCAN+rVV10 relaxed the best, and the other functionals took its lowest structure, which they relaxed again on metals and left as it was elsewhere, so another form may be lower in them. Each value is for the lowest structure found in which the adsorbate stays whole, counted from the clean slab and the free adsorbate, and is negative for binding. A member that reacted in every start, or in effect in its lowest structure, is missing. Reactions weren't searched for and no barrier was calculated, so a member with no remark on a lower product may be only metastable too. Members can also differ in their cell, as each one's coverage shows, and unlike surfaces in their slab's thickness and in how fully they're ended. The methods beyond DFT are single points on r²SCAN+rVV10's structures. The RPA takes the whole slab and PBEsol's orbitals, and rSE adds renormalised single excitations. A CCSD(T)-corrected value is RPA+rSE's on the slab, or failing that r²SCAN+rVV10's, plus CCSD(T)'s difference from it on a capped cluster."], "members": [{"member": "HF", "note": "0.7 per nm²; hydrogen-bonded; the search also met a lower product of a reaction, at -0.97 eV in r²SCAN+rVV10; in r²SCAN+rVV10 its class is unchecked against measurements; in RPA+rSE its class is unchecked against measurements", "RPA+rSE": -0.75, "RPA": -0.63, "r²SCAN+rVV10": -0.84, "rev-vdW-DF2": -0.79, "RPBE-D3": -0.73, "HSE06-D3": -0.8, "ωB97M-V": -0.73}, {"member": "HCl", "note": "0.7 per nm²; hydrogen-bonded; the search also met a lower product of a reaction, at -1.22 eV in r²SCAN+rVV10; in r²SCAN+rVV10 its class is unchecked against measurements; in RPA+rSE its class is unchecked against measurements", "RPA+rSE": -0.38, "RPA": -0.25, "r²SCAN+rVV10": -0.49, "rev-vdW-DF2": -0.45, "RPBE-D3": -0.45, "HSE06-D3": -0.48, "ωB97M-V": -0.37}], "agreement": {"margin": 0.05, "all methods": {"on_each_member's_sign": {"agree": 2, "disagree": 0}, "on_each_pair's_order": {"agree": 1, "disagree": 0}}, "RPA against RPA+rSE": {"on_each_member's_sign": {"agree": 2, "disagree": 0}, "on_each_pair's_order": {"agree": 1, "disagree": 0}, "mean_difference": 0.125, "mean_absolute_difference_as_percent_of_the_mean_size": 22.1, "mean_absolute_difference_in_changes_between_members_as_percent_of_their_mean_size": 2.7}, "r²SCAN+rVV10 against RPA+rSE": {"on_each_member's_sign": {"agree": 2, "disagree": 0}, "on_each_pair's_order": {"agree": 1, "disagree": 0}, "mean_difference": -0.1, "mean_absolute_difference_as_percent_of_the_mean_size": 17.7, "mean_absolute_difference_in_changes_between_members_as_percent_of_their_mean_size": 5.4}, "rev-vdW-DF2 against RPA+rSE": {"on_each_member's_sign": {"agree": 2, "disagree": 0}, "on_each_pair's_order": {"agree": 1, "disagree": 0}, "mean_difference": -0.055, "mean_absolute_difference_as_percent_of_the_mean_size": 9.7, "mean_absolute_difference_in_changes_between_members_as_percent_of_their_mean_size": 8.1}, "RPBE-D3 against RPA+rSE": {"on_each_member's_sign": {"agree": 2, "disagree": 0}, "on_each_pair's_order": {"agree": 1, "disagree": 0}, "mean_difference": -0.025, "mean_absolute_difference_as_percent_of_the_mean_size": 8.0, "mean_absolute_difference_in_changes_between_members_as_percent_of_their_mean_size": 24.3}, "HSE06-D3 against RPA+rSE": {"on_each_member's_sign": {"agree": 2, "disagree": 0}, "on_each_pair's_order": {"agree": 1, "disagree": 0}, "mean_difference": -0.075, "mean_absolute_difference_as_percent_of_the_mean_size": 13.3, "mean_absolute_difference_in_changes_between_members_as_percent_of_their_mean_size": 13.5}, "ωB97M-V against RPA+rSE": {"on_each_member's_sign": {"agree": 2, "disagree": 0}, "on_each_pair's_order": {"agree": 1, "disagree": 0}, "mean_difference": 0.015, "mean_absolute_difference_as_percent_of_the_mean_size": 2.7, "mean_absolute_difference_in_changes_between_members_as_percent_of_their_mean_size": 2.7}}}]}